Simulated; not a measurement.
{"property": "local vibrational modes of a defect", "host": "4H-SiC", "formula": "SiC", "defect": "B on a site of C paired with an interstitial O", "symbol": "B_C–O_i", "charge": "-1", "space_group_of_the_host": "P6_3mc", "series": ["Local modes of an interstitial O paired with another defect, in 4H-SiC", "Local modes of B_C–O_i in 4H-SiC, by charge", "Local modes of B_C–O_i(-1) across hosts"], "method": "Every value is calculated by DFT, and not measured, in the plane-wave PAW program VASP 6.6.1, and is in the meta-GGA r²SCAN unless it's under another method's name. The cell has 96 sites, on the lattice of r²SCAN in our DFT code, with one mean-value k-point, a cutoff of 500 eV and the PAW files B_GW, C_GW_new, O_GW_new and Si. Its charge has a uniform background, and its forces no correction for that. Each run began with a rough one in PBEsol, from neutral atoms, whose mismatch in charge can set off a BRMIX warning there. The form and spin that it starts from were the lowest at this charge in HSE06, in a search of many sites, shapes and spins in our DFT code, on an earlier build, in which this charge is stable for some Fermi levels. That leaves out states whose carrier spreads into the host's bands. Such a search misses a lower form in about 4% of cases. r²SCAN relaxed that start, and moved each light atom (B#2 and O#1) by ±0.02 Å along three axes. The other force constants began as the perfect supercell's in r²SCAN, with guessed springs for new bonds. Those that a local mode needs were then calculated, by further moves along it, until at least 95% of it lay along calculated moves. That analysis is by our own code. To compare methods, the screened hybrid HSE06 and the GGAs PBEsol and RPBE were each set to relax the defect in that cell, and to move it there along the highest of those modes, up to three (only the highest of a degenerate set), allowing for a small change in their shape. All keep that one lattice. Each method's own would change its values. There is no dispersion term, spin–orbit coupling, temperature or zero-point expansion of the lattice.", "lab_check": "For modes of heavier atoms, r²SCAN passed a check against 45 measured lines in semiconductors, with none in an oxide. It found no mode for one. Its harmonic values of the rest were 2.0% off on average and 9% at worst, and its changes between defects in one host were 8% off, with the right sign in 269 of the 270 that were over 3%. HSE06 was about 2% off, and PBEsol and RPBE 3 to 4% too low. Over both H and heavier atoms, 45 isotope shifts were 4.6% off. Most of the measured lines were read in abstracts, reviews and tables, and no mode in a gap of the host's bands was among them.", "known_error": "In 95 defects in oxides, nitrides and other crystals with wide gaps, a cell of about twice this size changed local modes by 0.5% on average and 2.6% at most, but for one that relaxed otherwise. A 2×2×2 k-mesh changed those of about 120 defects by 0.2% on average and 3% at most. Harder PAW files at 950 eV changed 115 defects' modes by 0.5% on average and 7% at most. Moving every atom changed three defects' by at most 0.2%. A mode near a band's edge can count as local in one cell and not in another, and one can be missed if it's weakly localised, above all in a gap, or if it lies mostly on a displaced neighbour. Under 1,000 cm⁻¹ HSE06's values, which come from its forces, are now and then rough. ", "definitions": "A local mode here lies outside the perfect crystal's phonon bands (over 1% above their top, or in a gap and 2.5% clear of them), and has at least 30% of its kinetic energy on the light atoms and their neighbours. The defect's other atoms may have modes of their own, which are given apart, and only where they were calculated and lie over 2% above the bands. The point group is that of the atoms within about 3 Å of the defect, to 0.05 Å. Modes that it makes degenerate are given as one, at their mean, since the cell's shape and its k-points can split them, and can lower the point group too. Wavenumbers are harmonic unless they're called anharmonic, and are for each element's commonest isotope. Whether a mode shows in infrared absorption or Raman scattering isn't calculated. A light atom's force constants and own wavenumbers are with every other atom held, along its three principal axes, and aren't lines of a spectrum. Its quartiles are those of the wavenumbers among which its kinetic energy along that axis is shared once all atoms move. Inside the host's bands these are rough, since they rest mostly on the perfect crystal's force constants, and are no sharp lines. A small v is a vacancy.", "structure_in_r²SCAN": {"shape": "One O lies between the sites, with 1 B at 1.43 Å and 2 Si at 1.58 to 2.09 Å. One B lies 0.40 Å from a 4-fold site of C, with 1 O at 1.43 Å and 3 Si at 1.89 to 1.90 Å. Those two atoms are 1.43 Å apart.", "point_group": "Cs", "atoms_Å": {"O#1": "0.000 0.000 0.000", "B#2": "-0.875 -0.480 -1.027", "Si#3": "1.358 0.802 -0.103", "Si#4": "-0.561 -0.299 -2.882", "Si#5": "-2.288 0.588 -0.344", "Si#6": "-0.660 -2.242 -0.343", "Si#7": "-0.455 -0.243 2.026"}, "largest_force_left_eV/Å": 0.009}, "electrons_in_r²SCAN": {"net_spin_μB": 0, "least_gap_within_one_spin_at_the_k_point_eV": 2.29, "energies_of_other_net_spins_above_it_unrelaxed_eV": {"2 μB": 2.44}}, "top_of_the_host's_phonon_bands_in_r²SCAN": "956 cm⁻¹, from the force constants of a perfect cell of 160 sites. Those lack the long-range field of the longest longitudinal optical waves, which may lie higher, or in a gap. Without that field a gap among the optical bands can also close, and a mode in it then isn't listed.", "local_modes": [{"r²SCAN_wavenumber_cm⁻¹": 1267, "degeneracy": 1, "lies": "33% above the host's phonon bands", "motion": "It's shared by O#1 and B#2.", "shares_of_its_kinetic_energy": {"O#1": 0.62, "B#2": 0.27, "Si#3": 0.07}, "moves_for_a_longest_of_1": {"O#1": "0.81 0.46 0.37", "B#2": "-0.41 -0.20 -0.65", "Si#3": "-0.21 -0.13 0.04", "Si#4": "-0.02 -0.01 0.07"}, "changes_of_bonds_with_those_moves": {"O#1–B#2": 1.69, "B#2–Si#4": -0.62, "B#2–Si#6": 0.12, "O#1–Si#3": -1.15, "O#1–Si#7": -0.13}, "direction_of_O#1's_move": "68° from the c axis", "isotopes_in_r²SCAN": [{"change": "¹⁰B in place of ¹¹B at B#2", "wavenumber_cm⁻¹": 1285, "shift_cm⁻¹": 17.9}, {"change": "¹⁸O in place of ¹⁶O at O#1", "wavenumber_cm⁻¹": 1223, "shift_cm⁻¹": -43.9}, {"change": "³⁰Si in place of ²⁸Si at Si#3", "wavenumber_cm⁻¹": 1264, "shift_cm⁻¹": -2.8}], "by_method_cm⁻¹": {"r²SCAN": 1267, "HSE06": 1292, "PBEsol": 1248, "RPBE": 1242}, "methods'_range_as_%_of_their_mean": 4.0}, {"r²SCAN_wavenumber_cm⁻¹": 980, "degeneracy": 1, "lies": "2% above the host's phonon bands, but so near them that the longest longitudinal optical waves, which the cell lacks, may reach it", "shares_of_its_kinetic_energy": {"B#2": 0.49, "O#1": 0.13, "Si#3": 0.12, "Si#4": 0.06}, "moves_for_a_longest_of_1": {"O#1": "0.34 0.20 -0.15", "B#2": "-0.02 0.02 1.00", "Si#3": "-0.26 -0.15 0.07", "Si#4": "0.05 0.03 -0.21", "Si#5": "0.10 -0.03 -0.04", "Si#6": "0.03 0.10 -0.04"}, "changes_of_bonds_with_those_moves": {"O#1–B#2": -0.55, "B#2–Si#4": 1.2, "B#2–Si#5": -0.49, "B#2–Si#6": -0.44, "O#1–Si#3": -0.71, "O#1–Si#7": 0.21}, "direction_of_B#2's_move": "1° from the c axis", "isotopes_in_r²SCAN": [{"change": "¹⁰B in place of ¹¹B at B#2", "wavenumber_cm⁻¹": 1004, "shift_cm⁻¹": 24.3}, {"change": "¹⁸O in place of ¹⁶O at O#1", "wavenumber_cm⁻¹": 973, "shift_cm⁻¹": -7.1}], "by_method_cm⁻¹": {"r²SCAN": 980, "HSE06": 987, "PBEsol": 957, "RPBE": 962}, "methods'_range_as_%_of_their_mean": 3.1}], "light_atoms_in_r²SCAN": [{"atom": "B#2", "neighbours_Å": {"O#1": 1.432, "Si#4": 1.89, "Si#5": 1.898, "Si#6": 1.902}, "principal_axes": [{"axis": "0.27 0.13 0.95", "force_constant_eV/Å²": 37.4, "own_wavenumber_cm⁻¹": 961, "quartiles_cm⁻¹": [920, 980, 980]}, {"axis": "-0.53 0.85 0.04", "force_constant_eV/Å²": 28.5, "own_wavenumber_cm⁻¹": 839, "quartiles_cm⁻¹": [860, 920, 930]}, {"axis": "0.80 0.52 -0.30", "force_constant_eV/Å²": 23.1, "own_wavenumber_cm⁻¹": 756, "quartiles_cm⁻¹": [580, 810, 860]}]}, {"atom": "O#1", "neighbours_Å": {"B#2": 1.432, "Si#3": 1.581, "Si#7": 2.091}, "principal_axes": [{"axis": "-0.83 -0.47 -0.30", "force_constant_eV/Å²": 67.1, "own_wavenumber_cm⁻¹": 1068, "quartiles_cm⁻¹": [590, 1270, 1270]}, {"axis": "-0.25 -0.16 0.95", "force_constant_eV/Å²": 16.4, "own_wavenumber_cm⁻¹": 529, "quartiles_cm⁻¹": [300, 420, 540]}, {"axis": "-0.50 0.87 0.02", "force_constant_eV/Å²": 2.6, "own_wavenumber_cm⁻¹": 210, "quartiles_cm⁻¹": [130, 130, 130]}]}], "bonds_by_method_Å": {"O#1–B#2": {"r²SCAN": 1.432, "HSE06": 1.427, "PBEsol": 1.429, "RPBE": 1.438}}, "host_crystal": {"primitive_cell_Å": ["3.0779 0.0000 0.0000", "-1.5390 2.6655 0.0000", "0.0000 0.0000 10.0772"], "supercell_matrices": {"96 sites": [[4, 2, 0], [-2, 2, 0], [1, 2, 1]]}}, "run_times": ["r²SCAN relaxation, force constants and local modes, in VASP, in the small cell (97 atoms): 2,846 s on 16 vCPUs (AMD EPYC).", "HSE06 relaxation and displacements, in VASP, in the small cell (97 atoms): 1,024 s on 32 vCPUs (AMD EPYC).", "PBEsol relaxation and displacements, in VASP, in the small cell (97 atoms): 346 s on 16 vCPUs (AMD EPYC).", "RPBE relaxation and displacements, in VASP, in the small cell (97 atoms): 351 s on 16 vCPUs (AMD EPYC).", "r²SCAN single point at another spin, in VASP, in the small cell (97 atoms): 150 s on 16 vCPUs (AMD EPYC)."]}